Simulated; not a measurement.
{"material": "I4/m Nb₂₁S₈(100) on Cmcm YBO₃(100)", "family": "metals on semiconductors and insulators", "design": {"substrate": "YBO3", "film": "Nb21S8", "fit": 1}, "method": "One abrupt interface between two stoichiometric slabs in vacuum, at 0 K, with the film strained to the substrate. Indices are on the axes of each space group's standard setting. Each crystal was relaxed beforehand in r²SCAN+rVV10 in VASP. The learned potential PET-MAD ranked its faces and endings, and with D3 chose the arrangement, and but for magnetic metals and some other magnets set the film's thinning and inner displacements and each slab's far face, which DFT holds as they are. r²SCAN+rVV10 in our DFT code (PAW, 480 eV, dipole correction) relaxed up to 6 Å on each side of the interface, and the same atoms of each slab alone, for up to three pairs of endings. The values are those of the pair with the highest work of separation less the cost of its two cuts, which is the potential's less what the bare slabs gain in DFT. Band edges are those of the unstrained bulk crystals in HSE06, plus any spin–orbit shift from r²SCAN in VASP, lined up by the atoms' potentials in each slab's middle, and followed to the interface along any field there.", "check_against_measurements": {"summary": "The barriers were compared with published measurements on 249 pairs, whatever face was measured and with a pair's two barriers related by its measured gap, and were 0.45 eV off for electrons and 0.53 for holes (root mean square), with the largest misses on wide gaps. Their differences between two substrates under one metal beat predicting none, though for electrons only narrowly without the gaps of over 5 eV, but those between two metals on one substrate didn't: they were 0.44 eV off against 0.38, though 70% of those measured at 0.2 eV or more had the right sign. The works were compared with those of 62 pairs, mostly from liquid drops on ceramics or glass and then raised by 28% (the median by which the solid metals' calculated surface energies exceed their liquids' measured surface tensions), and were 0.76 J/m² too high on average, most of all on nitrides, SiC and diamond, and their differences were worse than predicting none (1.04 against 0.54 J/m²). The dipole is unchecked. Where two metals' barriers were calculated to differ by 0.65 eV or more, the measured difference was typically a third of that, so a ranking of metals is the calculation's, and may not hold in real contacts. The 25 electron barriers that were calculated at 0.6 eV or less, with 1.5 eV or more for holes, were 0.5 eV too low on average. About a fifth of the library was added after this comparison: most of its magnets, ordered alloys and semimetals, every crystal of over 24 atoms, and those with Pr, Nd or a noble gas. Eleven electron barriers with those metals, seven of them Cr's, were then 0.77 eV off, or 0.43 without Cr on BN, which was 2.2 eV too low. Three more were stopped unfinished.", "properties": {"electron barrier": {"bar": "missed, with an error in a change of substrate of 0.63 eV, against a bar of 0.40 and 1.31 for predicting no change", "least_change_taken_as_resolved": "0.65 eV"}, "hole barrier": {"bar": "missed, with an error in a change of substrate of 0.80 eV, against a bar of 0.40 and 1.71 for predicting no change", "least_change_taken_as_resolved": "0.8 eV"}}, "failed": {"a barrier's change between two metals on one substrate": "an error of 0.44 eV, against a bar of 0.40 and 0.38 for predicting no change", "work of separation": "an error in a change of 1.04 J/m², against a bar of 0.45 and 0.54 for predicting no change"}}, "known_limit": "Against measurements of liquid metals on crystals with a gap, this method's works of separation did worse than predicting no change. They are those of ideal, clean faces, and can be many times the measured ones, above all on diamond, SiC and nitrides. Our DFT code often warns that a k-mesh, which is shifted off Γ, lacks the crystal's symmetry. For 107 bulk crystals with that warning, the HSE06 gaps were within 0.1 eV of VASP's. Its effect on the slabs is untested.", "warnings": ["Only those faces of YBO₃ that have small cells were tried, so it may have one of lower energy.", "Only those faces of Nb₂₁S₈ that have small cells were tried, so it may have one of lower energy.", "Nothing tests how far the two crystals would react in time, or whether this interface could be grown. Other faces, endings or oxygen contents can give very different values."], "substrate": {"formula": "YBO3", "space_group": "Cmcm", "lattice_lengths_A": [11.308, 6.519, 8.816], "face": "(100)", "cells_in_the_ending": 1, "outer_planes_before_relaxing": "Y₂O₄, B₂O₂ at 0.7 Å, Y₂B₂O₆ at 2.0 Å", "on_the_relaxed_bare_face": "each element's outermost atom lies at a depth of 0.0 Å for O, 0.3 Å for Y and 0.6 Å for B", "hse06_gap_eV": 7.12, "r2scan_rvv10_gap_without_spin_orbit_coupling_eV": 5.88, "spin_orbit_coupling_included": true, "bare_ionisation_energy_eV": 7.07, "bare_electron_affinity_eV": -0.05}, "film": {"formula": "Nb21S8", "space_group": "I4/m", "lattice_lengths_A": [16.8, 16.8, 3.359], "face": "(100)", "cells_in_the_ending": 1, "outer_planes_before_relaxing": "NbS, Nb₃ at 0.5 Å, NbS₂ at 1.5 Å, Nb at 1.8 Å", "on_the_relaxed_bare_face": "each element's outermost atom lies at a depth of 0.0 Å for S and 0.2 Å for Nb", "note": "The lattice lengths are the unstrained crystal's, and the bare levels the strained film's.", "bare_work_function_eV": 3.86}, "fit": "2 cells of Nb₂₁S₈(100) on 2 of YBO₃(100), with [001] along [010], in 114.9 Å² and 356 atoms; the film is strained by +5.0% and −3.0% in the plane and −1.1% along its normal", "values": {"electron_barrier_eV": 2.66, "hole_barrier_eV": 4.46, "work_of_separation_J_per_m2": 1.31, "shortest_distance_across_A": 2.11, "interface_dipole_eV": 1.25}, "standard_errors": {}, "definitions": {"electron_barrier_eV": "The substrate's conduction edge less the Fermi level.", "hole_barrier_eV": "The Fermi level less the substrate's valence edge.", "work_of_separation_J_per_m2": "The energy to part the interface into two relaxed slabs, with the film still strained.", "shortest_distance_across_A": "The shortest distance between an atom of the substrate and one of the film.", "interface_dipole_eV": "How far joining raises the film's levels against the substrate's, from where a common vacuum level puts them."}, "search": ["the learned potential PET-MAD, with D3's dispersion, relaxed 32 placings, and has a work of separation of 1.50 J/m² for this one", "YBO₃ ends, before relaxing and in one cell of its face, in Y₂O₄, B₂O₂ at 0.7 Å, Y₂B₂O₆ at 2.0 Å", "Nb₂₁S₈ ends, before relaxing and in one cell of its face, in NbS, Nb₃ at 0.5 Å, NbS₂ at 1.5 Å, Nb at 1.8 Å"], "other_endings": [], "bonding": "shortest distance across 2.11 Å (Nb–O, the film's atom first); contacts within 1.17 times their covalent radii and 0.7 Å of both atoms' shortest: Nb–O 4.4 per nm² at 2.11–2.39 Å, S–Y 2.6 per nm² at 2.76–3.39 Å, Nb–Y 3.5 per nm² at 2.95–3.44 Å", "structure": {"cell_A": [[6.519, 0.0, 0.0], [0.0, 17.632, 0.0], [0.0, 0.0, 51.84]], "symbols": "O O O O Y Y B B O O Y Y B B O O O O O O O O B B Y Y O O O O O O O O Y Y B B O O Y Y B B O O O O O O O O B B Y Y O O O O O O O O Y Y B B O O Y Y B B O O O O O O O O B B Y Y O O O O O O O O Y Y B B O O Y Y B B O O O O O O O O B B Y Y O O O O O O O O Y Y B B O O Y Y B B O O O O O O O O B B Y Y O O O O O O O O Y Y B B O O Y Y B B O O O O O O O O B B Y Y O O O O O O O O Y Y B B O O Y Y B B O O O O O O O O B B Y Y O O O O O O O O Y Y B B O O Y Y B B O O O O O O O O B B Y Y O O O O Nb S Nb Nb Nb S S Nb Nb Nb S Nb Nb Nb Nb Nb Nb Nb S Nb Nb Nb S S Nb Nb Nb S Nb Nb S Nb Nb Nb S S Nb Nb Nb S Nb Nb Nb Nb Nb Nb Nb S Nb Nb Nb S S Nb Nb Nb S Nb Nb S Nb Nb Nb S S Nb Nb Nb S Nb Nb Nb Nb Nb Nb Nb S Nb Nb Nb S S Nb Nb Nb S Nb Nb S Nb Nb Nb S S Nb Nb Nb S Nb Nb Nb Nb Nb Nb Nb S Nb Nb Nb S S Nb Nb Nb S Nb", "substrate_atoms": 240, "positions_from_the_learned_potential_A": [[4.48, 5.33, 6.76], [4.48, 7.89, 6.76], [2.04, 3.49, 6.77], [2.04, 0.92, 6.77], [6.52, 0.0, 7.1], [0.0, 4.41, 7.09], [1.79, 2.2, 7.33], [4.73, 6.61, 7.33], [0.22, 2.2, 7.51], [6.3, 6.61, 7.51], [3.26, 0.0, 8.56], [3.26, 4.41, 8.56], [0.53, 6.61, 8.8], [5.99, 2.2, 8.8], [4.06, 6.61, 8.71], [2.46, 2.2, 8.71], [1.22, 7.89, 8.8], [5.3, 0.93, 8.8], [5.3, 3.49, 8.8], [1.22, 5.34, 8.8], [6.16, 6.61, 9.98], [0.36, 2.2, 9.98], [4.64, 6.61, 10.1], [1.88, 2.2, 10.1], [6.52, 17.63, 10.72], [0.0, 4.41, 10.72], [2.23, 3.45, 10.73], [2.22, 0.96, 10.73], [4.29, 5.37, 10.73], [4.29, 7.85, 10.73], [1.03, 5.36, 12.43], [1.03, 7.86, 12.43], [5.49, 3.45, 12.43], [5.49, 0.95, 12.43], [3.26, 0.0, 12.48], [3.26, 4.41, 12.48], [5.13, 2.2, 13.04], [1.39, 6.61, 13.04], [3.63, 2.2, 13.18], [2.89, 6.61, 13.18], [0.0, 0.0, 14.41], [0.0, 4.41, 14.41], [3.76, 6.61, 14.41], [2.76, 2.2, 14.41], [0.77, 6.61, 14.41], [5.75, 2.2, 14.41], [4.47, 7.88, 14.41], [2.05, 0.94, 14.41], [2.05, 3.47, 14.41], [4.47, 5.34, 14.41], [2.89, 6.61, 15.64], [3.63, 2.2, 15.64], [1.39, 6.61, 15.78], [5.13, 2.2, 15.78], [3.26, 0.0, 16.34], [3.26, 4.41, 16.34], [5.49, 3.45, 16.39], [5.49, 0.95, 16.39], [1.03, 5.36, 16.39], [1.03, 7.86, 16.39], [4.29, 5.36, 18.08], [4.29, 7.86, 18.08], [2.23, 3.45, 18.08], [2.23, 0.95, 18.08], [0.0, 0.0, 18.14], [0.0, 4.41, 18.14], [1.87, 2.2, 18.7], [4.65, 6.61, 18.7], [0.37, 2.2, 18.83], [6.15, 6.61, 18.83], [3.26, 0.0, 20.06], [3.26, 4.41, 20.06], [0.5, 6.61, 20.06], [6.02, 2.2, 20.06], [4.03, 6.61, 20.06], [2.49, 2.2, 20.06], [1.21, 7.88, 20.06], [5.31, 0.94, 20.06], [5.31, 3.47, 20.06], [1.21, 5.34, 20.06], [6.15, 6.61, 21.29], [0.37, 2.2, 21.29], [4.65, 6.61, 21.43], [1.87, 2.2, 21.43], [0.0, 0.0, 21.99], [0.0, 4.41, 21.99], [2.23, 3.45, 22.05], [2.23, 0.95, 22.05], [4.29, 5.36, 22.05], [4.29, 7.86, 22.05], [1.0, 5.38, 23.79], [1.02, 7.88, 23.78], [5.43, 3.46, 23.7], [5.46, 0.94, 23.73], [3.24, 17.58, 23.75], [3.25, 4.4, 23.72], [5.1, 2.2, 24.3], [1.39, 6.63, 24.38], [3.58, 2.18, 24.45], [2.89, 6.63, 24.48], [6.48, 17.61, 25.69], [0.0, 4.42, 25.72], [3.76, 6.64, 25.66], [2.73, 2.2, 25.67], [0.78, 6.65, 25.78], [5.75, 2.25, 25.63], [4.47, 7.9, 25.69], [2.03, 0.93, 25.74], [2.03, 3.49, 25.69], [4.48, 5.38, 25.69], [2.91, 6.64, 26.92], [3.59, 2.24, 26.88], [1.4, 6.69, 27.13], [5.11, 2.12, 26.96], [3.25, 0.04, 27.52], [3.3, 4.45, 27.42], [5.5, 3.37, 27.63], [5.4, 0.85, 27.44], [1.05, 5.48, 27.79], [1.1, 7.99, 27.75], [4.48, 14.14, 6.76], [4.48, 16.71, 6.76], [2.04, 12.3, 6.77], [2.04, 9.74, 6.77], [6.52, 8.82, 7.1], [0.0, 13.23, 7.09], [1.79, 11.02, 7.33], [4.73, 15.43, 7.33], [0.22, 11.02, 7.51], [6.3, 15.43, 7.51], [3.26, 8.82, 8.56], [3.26, 13.22, 8.56], [0.53, 15.43, 8.8], [5.99, 11.02, 8.8], [4.06, 15.43, 8.71], [2.46, 11.02, 8.71], [1.22, 16.71, 8.8], [5.3, 9.74, 8.8], [5.3, 12.3, 8.8], [1.22, 14.15, 8.8], [6.16, 15.43, 9.98], [0.36, 11.02, 9.98], [4.64, 15.43, 10.1], [1.88, 11.02, 10.1], [6.52, 8.82, 10.72], [0.0, 13.22, 10.72], [2.23, 12.26, 10.73], [2.22, 9.78, 10.73], [4.29, 14.18, 10.73], [4.29, 16.67, 10.73], [1.03, 14.18, 12.43], [1.03, 16.68, 12.43], [5.49, 12.27, 12.43], [5.49, 9.77, 12.43], [3.26, 8.82, 12.48], [3.26, 13.22, 12.48], [5.13, 11.02, 13.04], [1.39, 15.43, 13.04], [3.63, 11.02, 13.18], [2.89, 15.43, 13.18], [0.0, 8.82, 14.41], [0.0, 13.22, 14.41], [3.76, 15.43, 14.41], [2.76, 11.02, 14.41], [0.77, 15.43, 14.41], [5.75, 11.02, 14.41], [4.47, 16.7, 14.41], [2.05, 9.75, 14.41], [2.05, 12.29, 14.41], [4.47, 14.16, 14.41], [2.89, 15.43, 15.64], [3.63, 11.02, 15.64], [1.39, 15.43, 15.78], [5.13, 11.02, 15.78], [3.26, 8.82, 16.34], [3.26, 13.22, 16.34], [5.49, 12.27, 16.39], [5.49, 9.77, 16.39], [1.03, 14.18, 16.39], [1.03, 16.68, 16.39], [4.29, 14.18, 18.08], [4.29, 16.68, 18.08], [2.23, 12.27, 18.08], [2.23, 9.77, 18.08], [0.0, 8.82, 18.14], [0.0, 13.22, 18.14], [1.87, 11.02, 18.7], [4.65, 15.43, 18.7], [0.37, 11.02, 18.83], [6.15, 15.43, 18.83], [3.26, 8.82, 20.06], [3.26, 13.22, 20.06], [0.5, 15.43, 20.06], [6.02, 11.02, 20.06], [4.03, 15.43, 20.06], [2.49, 11.02, 20.06], [1.21, 16.7, 20.06], [5.31, 9.75, 20.06], [5.31, 12.29, 20.06], [1.21, 14.16, 20.06], [6.15, 15.43, 21.29], [0.37, 11.02, 21.29], [4.65, 15.43, 21.43], [1.87, 11.02, 21.43], [0.0, 8.82, 21.99], [0.0, 13.22, 21.99], [2.23, 12.27, 22.05], [2.23, 9.77, 22.05], [4.29, 14.18, 22.05], [4.29, 16.68, 22.05], [1.01, 14.15, 23.83], [1.04, 16.64, 23.78], [5.54, 12.26, 23.87], [5.53, 9.78, 23.81], [3.27, 8.85, 23.73], [3.27, 13.22, 23.78], [5.16, 11.03, 24.44], [1.39, 15.39, 24.42], [3.66, 11.02, 24.54], [2.9, 15.37, 24.55], [0.01, 8.83, 25.69], [0.03, 13.19, 25.92], [3.78, 15.4, 25.74], [2.79, 11.05, 25.73], [0.81, 15.46, 25.84], [5.75, 10.95, 25.9], [4.44, 16.68, 25.69], [2.05, 9.78, 25.69], [2.11, 12.31, 25.76], [4.48, 14.13, 25.81], [2.99, 15.45, 27.03], [3.59, 11.0, 27.01], [1.47, 15.34, 27.19], [5.1, 11.03, 27.29], [3.23, 8.82, 27.39], [3.31, 13.21, 27.64], [5.41, 12.26, 27.88], [5.37, 9.74, 28.01], [1.21, 14.06, 27.72], [1.11, 16.51, 27.96], [0.86, 12.85, 45.0], [5.74, 14.83, 45.08], [5.75, 6.91, 44.66], [5.74, 17.59, 44.32], [5.74, 10.57, 44.53], [5.74, 2.54, 44.01], [0.86, 8.7, 43.93], [4.11, 4.54, 43.65], [0.85, 15.66, 43.38], [5.74, 13.33, 42.83], [5.74, 6.08, 42.52], [0.85, 10.97, 42.36], [0.86, 1.21, 42.5], [5.74, 8.46, 41.89], [5.74, 3.6, 41.57], [5.74, 16.46, 41.17], [4.11, 5.96, 40.69], [4.11, 13.89, 40.65], [5.75, 1.24, 40.45], [5.74, 11.5, 40.17], [0.85, 9.14, 39.57], [0.85, 2.78, 39.26], [4.11, 16.2, 39.25], [5.74, 4.75, 39.23], [5.74, 14.47, 38.45], [5.74, 7.08, 38.39], [5.74, 0.22, 38.2], [5.74, 10.03, 37.95], [0.85, 12.07, 37.85], [5.74, 3.99, 36.86], [0.85, 6.03, 36.75], [0.85, 15.86, 36.52], [4.11, 8.97, 36.32], [0.85, 1.58, 36.26], [0.85, 11.31, 35.49], [5.74, 17.5, 35.45], [5.74, 13.28, 35.47], [5.74, 6.92, 35.14], [4.11, 4.56, 34.6], [4.11, 14.82, 34.28], [5.74, 2.17, 34.09], [5.77, 10.13, 33.96], [0.85, 17.2, 33.56], [4.11, 12.49, 33.13], [4.12, 7.71, 32.89], [5.68, 14.82, 32.26], [5.76, 5.11, 32.43], [0.82, 10.0, 31.98], [0.85, 2.72, 31.98], [5.8, 0.35, 31.37], [5.75, 11.63, 30.94], [5.82, 7.3, 30.92], [4.06, 13.54, 30.53], [4.14, 5.58, 30.35], [0.87, 16.12, 30.0], [4.42, 9.11, 30.04], [4.11, 1.21, 29.85], [5.73, 3.31, 29.7], [4.12, 12.85, 45.0], [2.48, 14.83, 45.08], [2.49, 6.91, 44.66], [2.48, 17.59, 44.32], [2.49, 10.57, 44.53], [2.48, 2.54, 44.01], [4.12, 8.7, 43.93], [0.86, 4.54, 43.65], [4.11, 15.66, 43.38], [2.48, 13.33, 42.83], [2.48, 6.08, 42.52], [4.11, 10.97, 42.36], [4.12, 1.21, 42.5], [2.48, 8.46, 41.89], [2.48, 3.6, 41.57], [2.48, 16.46, 41.17], [0.85, 5.96, 40.69], [0.85, 13.89, 40.65], [2.49, 1.24, 40.45], [2.48, 11.5, 40.17], [4.11, 9.14, 39.57], [4.11, 2.78, 39.26], [0.85, 16.2, 39.25], [2.48, 4.75, 39.23], [2.48, 14.47, 38.45], [2.48, 7.08, 38.39], [2.48, 0.22, 38.2], [2.48, 10.03, 37.95], [4.11, 12.07, 37.85], [2.49, 3.99, 36.86], [4.11, 6.03, 36.75], [4.11, 15.86, 36.52], [0.85, 8.97, 36.32], [4.11, 1.58, 36.26], [4.11, 11.31, 35.49], [2.48, 17.5, 35.45], [2.48, 13.28, 35.47], [2.49, 6.92, 35.14], [0.86, 4.57, 34.57], [0.85, 14.82, 34.26], [2.48, 2.17, 34.11], [2.44, 10.11, 33.95], [4.11, 17.21, 33.56], [0.84, 12.48, 33.13], [0.87, 7.65, 32.86], [2.52, 14.78, 32.25], [2.48, 5.14, 32.42], [4.09, 10.09, 32.13], [4.13, 2.73, 32.01], [2.45, 0.28, 31.38], [2.43, 11.67, 31.06], [2.51, 7.46, 30.79], [0.83, 13.66, 30.71], [0.87, 5.48, 29.93], [4.18, 16.05, 30.43], [0.6, 9.0, 29.68], [0.86, 1.32, 29.69], [2.49, 3.17, 30.02]], "relaxed_positions_A": [[4.48, 5.33, 6.76], [4.48, 7.89, 6.76], [2.04, 3.49, 6.77], [2.04, 0.92, 6.77], [6.52, 0.0, 7.1], [0.0, 4.41, 7.09], [1.79, 2.2, 7.33], [4.73, 6.61, 7.33], [0.22, 2.2, 7.51], [6.3, 6.61, 7.51], [3.26, 0.0, 8.56], [3.26, 4.41, 8.56], [0.53, 6.61, 8.8], [5.99, 2.2, 8.8], [4.06, 6.61, 8.71], [2.46, 2.2, 8.71], [1.22, 7.89, 8.8], [5.3, 0.93, 8.8], [5.3, 3.49, 8.8], [1.22, 5.34, 8.8], [6.16, 6.61, 9.98], [0.36, 2.2, 9.98], [4.64, 6.61, 10.1], [1.88, 2.2, 10.1], [6.52, 17.63, 10.72], [0.0, 4.41, 10.72], [2.23, 3.45, 10.73], [2.22, 0.96, 10.73], [4.29, 5.37, 10.73], [4.29, 7.85, 10.73], [1.03, 5.36, 12.43], [1.03, 7.86, 12.43], [5.49, 3.45, 12.43], [5.49, 0.95, 12.43], [3.26, 0.0, 12.48], [3.26, 4.41, 12.48], [5.13, 2.2, 13.04], [1.39, 6.61, 13.04], [3.63, 2.2, 13.18], [2.89, 6.61, 13.18], [0.0, 0.0, 14.41], [0.0, 4.41, 14.41], [3.76, 6.61, 14.41], [2.76, 2.2, 14.41], [0.77, 6.61, 14.41], [5.75, 2.2, 14.41], [4.47, 7.88, 14.41], [2.05, 0.94, 14.41], [2.05, 3.47, 14.41], [4.47, 5.34, 14.41], [2.89, 6.61, 15.64], [3.63, 2.2, 15.64], [1.39, 6.61, 15.78], [5.13, 2.2, 15.78], [3.26, 0.0, 16.34], [3.26, 4.41, 16.34], [5.49, 3.45, 16.39], [5.49, 0.95, 16.39], [1.03, 5.36, 16.39], [1.03, 7.86, 16.39], [4.29, 5.36, 18.08], [4.29, 7.86, 18.08], [2.23, 3.45, 18.08], [2.23, 0.95, 18.08], [0.0, 0.0, 18.14], [0.0, 4.41, 18.14], [1.87, 2.2, 18.7], [4.65, 6.61, 18.7], [0.37, 2.2, 18.83], [6.15, 6.61, 18.83], [3.26, 0.0, 20.06], [3.26, 4.41, 20.06], [0.5, 6.61, 20.06], [6.02, 2.2, 20.06], [4.03, 6.61, 20.06], [2.49, 2.2, 20.06], [1.21, 7.88, 20.06], [5.31, 0.94, 20.06], [5.31, 3.47, 20.06], [1.21, 5.34, 20.06], [6.15, 6.61, 21.29], [0.37, 2.2, 21.29], [4.65, 6.61, 21.43], [1.87, 2.2, 21.43], [0.0, 0.0, 21.99], [0.0, 4.41, 21.99], [2.23, 3.45, 22.05], [2.23, 0.95, 22.05], [4.29, 5.36, 22.05], [4.29, 7.86, 22.05], [1.0, 5.37, 23.79], [1.02, 7.86, 23.76], [5.42, 3.45, 23.65], [5.46, 0.94, 23.71], [3.25, 17.59, 23.78], [3.26, 4.39, 23.76], [5.11, 2.21, 24.3], [1.38, 6.62, 24.37], [3.59, 2.18, 24.46], [2.89, 6.61, 24.47], [6.49, 17.6, 25.72], [0.03, 4.43, 25.81], [3.77, 6.63, 25.66], [2.74, 2.2, 25.69], [0.79, 6.66, 25.78], [5.75, 2.27, 25.62], [4.48, 7.9, 25.65], [2.04, 0.92, 25.75], [2.04, 3.48, 25.69], [4.49, 5.38, 25.69], [2.93, 6.66, 26.91], [3.6, 2.25, 26.9], [1.43, 6.69, 27.13], [5.12, 2.13, 26.96], [3.27, 0.02, 27.55], [3.33, 4.47, 27.47], [5.53, 3.35, 27.64], [5.41, 0.83, 27.42], [1.08, 5.48, 27.79], [1.12, 7.98, 27.77], [4.48, 14.14, 6.76], [4.48, 16.71, 6.76], [2.04, 12.3, 6.77], [2.04, 9.74, 6.77], [6.52, 8.82, 7.1], [0.0, 13.23, 7.09], [1.79, 11.02, 7.33], [4.73, 15.43, 7.33], [0.22, 11.02, 7.51], [6.3, 15.43, 7.51], [3.26, 8.82, 8.56], [3.26, 13.22, 8.56], [0.53, 15.43, 8.8], [5.99, 11.02, 8.8], [4.06, 15.43, 8.71], [2.46, 11.02, 8.71], [1.22, 16.71, 8.8], [5.3, 9.74, 8.8], [5.3, 12.3, 8.8], [1.22, 14.15, 8.8], [6.16, 15.43, 9.98], [0.36, 11.02, 9.98], [4.64, 15.43, 10.1], [1.88, 11.02, 10.1], [6.52, 8.82, 10.72], [0.0, 13.22, 10.72], [2.23, 12.26, 10.73], [2.22, 9.78, 10.73], [4.29, 14.18, 10.73], [4.29, 16.67, 10.73], [1.03, 14.18, 12.43], [1.03, 16.68, 12.43], [5.49, 12.27, 12.43], [5.49, 9.77, 12.43], [3.26, 8.82, 12.48], [3.26, 13.22, 12.48], [5.13, 11.02, 13.04], [1.39, 15.43, 13.04], [3.63, 11.02, 13.18], [2.89, 15.43, 13.18], [0.0, 8.82, 14.41], [0.0, 13.22, 14.41], [3.76, 15.43, 14.41], [2.76, 11.02, 14.41], [0.77, 15.43, 14.41], [5.75, 11.02, 14.41], [4.47, 16.7, 14.41], [2.05, 9.75, 14.41], [2.05, 12.29, 14.41], [4.47, 14.16, 14.41], [2.89, 15.43, 15.64], [3.63, 11.02, 15.64], [1.39, 15.43, 15.78], [5.13, 11.02, 15.78], [3.26, 8.82, 16.34], [3.26, 13.22, 16.34], [5.49, 12.27, 16.39], [5.49, 9.77, 16.39], [1.03, 14.18, 16.39], [1.03, 16.68, 16.39], [4.29, 14.18, 18.08], [4.29, 16.68, 18.08], [2.23, 12.27, 18.08], [2.23, 9.77, 18.08], [0.0, 8.82, 18.14], [0.0, 13.22, 18.14], [1.87, 11.02, 18.7], [4.65, 15.43, 18.7], [0.37, 11.02, 18.83], [6.15, 15.43, 18.83], [3.26, 8.82, 20.06], [3.26, 13.22, 20.06], [0.5, 15.43, 20.06], [6.02, 11.02, 20.06], [4.03, 15.43, 20.06], [2.49, 11.02, 20.06], [1.21, 16.7, 20.06], [5.31, 9.75, 20.06], [5.31, 12.29, 20.06], [1.21, 14.16, 20.06], [6.15, 15.43, 21.29], [0.37, 11.02, 21.29], [4.65, 15.43, 21.43], [1.87, 11.02, 21.43], [0.0, 8.82, 21.99], [0.0, 13.22, 21.99], [2.23, 12.27, 22.05], [2.23, 9.77, 22.05], [4.29, 14.18, 22.05], [4.29, 16.68, 22.05], [1.01, 14.17, 23.77], [1.04, 16.65, 23.74], [5.52, 12.25, 23.79], [5.53, 9.77, 23.76], [3.27, 8.83, 23.75], [3.26, 13.22, 23.8], [5.16, 11.02, 24.39], [1.38, 15.4, 24.38], [3.66, 11.0, 24.47], [2.89, 15.38, 24.5], [-0.0, 8.84, 25.73], [0.02, 13.19, 25.9], [3.77, 15.4, 25.71], [2.77, 11.04, 25.66], [0.8, 15.46, 25.79], [5.75, 10.96, 25.81], [4.46, 16.66, 25.65], [2.04, 9.77, 25.64], [2.07, 12.28, 25.65], [4.47, 14.12, 25.74], [2.98, 15.44, 26.97], [3.58, 11.03, 26.92], [1.47, 15.31, 27.14], [5.09, 11.03, 27.2], [3.23, 8.86, 27.38], [3.32, 13.21, 27.63], [5.42, 12.26, 27.76], [5.35, 9.74, 27.89], [1.22, 14.01, 27.64], [1.1, 16.46, 27.94], [0.93, 12.89, 45.04], [5.81, 14.87, 45.11], [5.82, 6.95, 44.7], [5.81, 17.63, 44.35], [5.82, 10.6, 44.56], [5.81, 2.57, 44.05], [0.93, 8.74, 43.97], [4.18, 4.58, 43.68], [0.92, 15.7, 43.42], [5.81, 13.37, 42.87], [5.81, 6.12, 42.55], [0.92, 11.01, 42.39], [0.93, 1.25, 42.54], [5.81, 8.49, 41.93], [5.81, 3.64, 41.61], [5.81, 16.5, 41.21], [4.18, 6.0, 40.73], [4.18, 13.92, 40.69], [5.82, 1.28, 40.49], [5.81, 11.54, 40.21], [0.92, 9.18, 39.61], [0.92, 2.82, 39.3], [4.18, 16.24, 39.29], [5.81, 4.79, 39.27], [5.81, 14.51, 38.49], [5.81, 7.12, 38.43], [5.81, 0.26, 38.23], [5.81, 10.06, 37.99], [0.92, 12.11, 37.89], [5.81, 4.02, 36.9], [0.92, 6.07, 36.79], [0.92, 15.9, 36.56], [4.18, 9.01, 36.36], [0.92, 1.62, 36.29], [0.92, 11.35, 35.53], [5.81, 17.54, 35.48], [5.81, 13.32, 35.5], [5.81, 6.96, 35.18], [4.19, 4.59, 34.62], [4.18, 14.88, 34.32], [5.82, 2.24, 34.1], [5.83, 10.16, 34.02], [0.92, 17.25, 33.62], [4.19, 12.49, 33.19], [4.21, 7.72, 32.9], [5.76, 14.78, 32.33], [5.83, 5.15, 32.45], [0.91, 10.07, 32.04], [0.91, 2.76, 31.97], [5.88, 0.4, 31.41], [5.78, 11.7, 31.0], [5.86, 7.38, 30.95], [4.14, 13.65, 30.45], [4.19, 5.61, 30.37], [0.95, 16.2, 30.04], [4.47, 9.22, 30.05], [4.18, 1.21, 29.86], [5.76, 3.31, 29.74], [4.19, 12.89, 45.04], [2.55, 14.87, 45.11], [2.56, 6.95, 44.7], [2.55, 17.63, 44.35], [2.56, 10.6, 44.56], [2.55, 2.57, 44.05], [4.19, 8.74, 43.97], [0.93, 4.58, 43.68], [4.18, 15.7, 43.42], [2.55, 13.37, 42.87], [2.55, 6.12, 42.55], [4.18, 11.01, 42.39], [4.19, 1.25, 42.54], [2.55, 8.49, 41.93], [2.55, 3.64, 41.61], [2.55, 16.5, 41.21], [0.92, 6.0, 40.73], [0.92, 13.92, 40.69], [2.56, 1.28, 40.49], [2.55, 11.54, 40.21], [4.18, 9.18, 39.61], [4.18, 2.82, 39.3], [0.92, 16.24, 39.29], [2.55, 4.79, 39.27], [2.55, 14.51, 38.49], [2.55, 7.12, 38.43], [2.55, 0.26, 38.23], [2.55, 10.06, 37.99], [4.18, 12.11, 37.89], [2.56, 4.02, 36.9], [4.18, 6.07, 36.79], [4.18, 15.9, 36.56], [0.92, 9.01, 36.36], [4.18, 1.62, 36.29], [4.18, 11.35, 35.53], [2.55, 17.54, 35.48], [2.55, 13.32, 35.5], [2.56, 6.96, 35.18], [0.93, 4.59, 34.6], [0.92, 14.86, 34.29], [2.54, 2.23, 34.11], [2.53, 10.15, 34.01], [4.18, 17.27, 33.62], [0.91, 12.49, 33.15], [0.95, 7.68, 32.9], [2.61, 14.74, 32.31], [2.55, 5.18, 32.45], [4.17, 10.1, 32.18], [4.19, 2.75, 32.01], [2.51, 0.33, 31.44], [2.58, 11.69, 31.06], [2.58, 7.51, 30.8], [0.91, 13.7, 30.69], [0.93, 5.56, 30.02], [4.22, 16.13, 30.48], [0.79, 8.98, 29.75], [0.95, 1.27, 29.67], [2.57, 3.19, 30.02]], "largest_force_eV_per_A": 0.076}, "run_times": ["structure search with the learned potential PET-MAD and D3 (356 atoms): 1,291 s on 16 vCPUs (AMD EPYC).", "r²SCAN+rVV10 potentials and edges of a bulk crystal in our DFT code (30 atoms): 10 s on 16 vCPUs (Intel Xeon).", "HSE06 band edges of a bulk crystal in our DFT code (30 atoms): 8 s on 60 vCPUs (AMD EPYC).", "r²SCAN+rVV10 relaxation of a slab in our DFT code (356 atoms): 3,386 s on 60 vCPUs (AMD EPYC).", "r²SCAN+rVV10 single point of a slab in our DFT code (356 atoms): 687 s on 60 vCPUs (AMD EPYC).", "r²SCAN+rVV10 relaxation of a slab in our DFT code, 2 runs (116 to 240 atoms): 734 to 883 s each on 16 vCPUs (Intel Xeon).", "r²SCAN+rVV10 single point of a slab in our DFT code, 2 runs (116 to 240 atoms): 193 to 329 s each on 16 vCPUs (Intel Xeon)."]}